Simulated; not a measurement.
{"formula": "WMo6", "space_group": "I4/mmm", "property": "orbital make-up of the electronic states", "method": {"name": "r²SCAN, with Löwdin's projections of the states", "program": "our DFT code", "known_error": "In our tests on 61 crystals, our DFT code and VASP agreed within 0.05 eV on a centre and 1 point on a share nine times in ten, but another choice of orbitals often changes a share by 10 to 60% of itself, and typically moves a centre by 0.1 eV, or by 0.3 for an early metal's d and 0.7 for a metal's p."}, "notes": ["Our DFT code projects the states on free atoms' orbitals, made orthogonal by Löwdin's method, and our own script averages over energy, so counts and shares are approximate.", "A shell's centre is the mean energy of the middle 80% of its filled states, over all its element's atoms, and its marks are the means around their 10% and 90% points. Its count includes its share of the bonds, so a formally empty shell has one too.", "Energies are from the Fermi level, and states are counted down to −17 eV. A shell may have gaps between its marks, so its centre is a mean and needn't be a level. Weight in a distant band can pull a mark far out, and the centre too.", "Densities of states are of both spins, and are converged to about 5%, except beside narrow peaks and in dips. Those at the Fermi level are averaged over about 0.1 eV, so beside a steep edge they take in its tail.", "The rest of the states lies in shells that aren't named, such as most elements' outer s, or in no orbital, as between the atoms. Most metals' empty p shells aren't projected on, so their neighbours' counts and shares take in part of that weight.", "These states are calculated without spin–orbit coupling, which would split W 5d."], "structure": {"cell": {"a": 3.154, "c": 22.062}, "sites": [["W", "2a", 0, 0, 0], ["Mo", "4e", 0, 0, 0.143], ["Mo", "4e", 0, 0, 0.2856], ["Mo", "4e", 0, 0, 0.4284]], "relaxed_in": "r²SCAN", "starting_structure": "a guess, made by putting other elements into another crystal's structure, and relaxing or resizing it with learned potentials"}, "values": {"filled_shells": {"W 5d": {"electrons_per_atom": 4.8, "centre_eV": -3.13, "lower_mark_eV": -5.0, "upper_mark_eV": -1.2}, "Mo 4d": {"electrons_per_atom": 5.2, "centre_eV": -3.0, "lower_mark_eV": -4.9, "upper_mark_eV": -1.1}}, "states_at_the_fermi_level_per_eV_per_atom": 0.56, "mean_states_per_eV_per_atom_in_ranges_from_the_fermi_level": {"−1.5 to 0 eV": 0.54, "−0.3 to 0 eV": 0.5, "0 to 0.3 eV": 0.61, "0 to 1.5 eV": 0.91}, "shares_at_the_fermi_level_percent": {"Mo 4d": 76, "W 5d": 11, "the rest": 12}, "states_at_the_fermi_level_per_eV_per_atom_of_its_element": {"W 5d": 0.43, "Mo 4d": 0.5}}, "ground_state": {"method": "r²SCAN", "program": "our DFT code", "energy_above_hull_meV_per_atom": 3, "magnetic_order": "none"}, "notes_on_the_results": {"notes": ["Within 1.5 eV of the Fermi level the density of states, per eV and atom and averaged over about 0.1 eV, is highest (1.21) at the upper end of that range. Within 1.5 eV of the Fermi level it is lowest (0.39) at −0.45 eV."]}, "run_times": {"this_property": ["Our DFT code, r²SCAN single point with density of states (7 atoms, 11×11×11 k-mesh, 21×21×21 k-mesh for the density of states): 27 s on 16 vCPUs (AMD EPYC)."]}}